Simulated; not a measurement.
{"property": "nucleation of a metal on a surface: a small cluster, flat against heaped", "metal": "Mo", "atoms": 2, "substrate": "θ-TaN(0001), with a full layer of NH in the places of the next N", "series": ["Mo clusters on θ-TaN(0001), with a full layer of NH in the places of the next N, by the number of atoms", "Clusters of 2 atoms on θ-TaN(0001), with a full layer of NH in the places of the next N, by the metal", "Clusters of 2 Mo atoms, by the substrate"], "slab": "The slab was cut from the bulk crystal, with 7 atomic layers, and Ta outermost on both sides before its top was covered. The lowest 3 are held at the bulk's places. Its cell has 108 atoms. θ-TaN has the structure of WC, and isn't the usual hexagonal phase, ε. Barrier films are mostly cubic or amorphous. The full, ordered layer is an idealised ending.", "method": "Plane-wave PAW DFT, with a dipole correction, a 3×3 k-mesh and 0.15 eV of Gaussian smearing, from which the energies are extrapolated to none. PBEsol (cutoff 510 eV) chose the structures. r²SCAN+rVV10 (510 eV) and RPBE (510 eV) relaxed those again wherever they give a value, with no wider search. All are on r²SCAN+rVV10's lattice. In the DFT code each final energy had a search for lower electronic states with collinear spins, which doesn't try every magnetic order. There is no spin–orbit, zero-point or thermal term, and no vibrations were calculated. The free atom is in each method's lowest state, which needn't be the real atom's.", "search": "The learned potentials PET-MAD-S v1.6.0 and PET-OMat-S v1.0.0 (with D3) and a third one relaxed 406 random, grown and altered starts, some of them as deep as the lone adatom, and any that split or came within 4.3 Å of its periodic image was dropped. PBEsol at 450 eV on a 2×2 k-mesh shifted off Γ began to relax 29 of their low structures, and went on with 12, of which 6 had the full settings. A potential also chose some of the relaxations' steps, but every structure here ends on DFT's own forces (at most 0.06 eV/Å, or 0.08 in the other relaxed methods).", "definitions": "A cluster is heaped if an atom sits on top of others, or stands over 1.2 Å above one and clearly further from the slab, so an upright one counts. Any other is called flat, and can be tilted, puckered or even three-dimensional. Either may be a saddle. One under which a bond of the slab has parted counts apart, as reacted. Reactions, alloying and defects weren't searched for. But for their difference, the energies are of the lower of flat and heaped, and a positive binding is a gain.", "known_errors": "This method missed our own marks against measurements. In r²SCAN+rVV10, dimers' binding on metals had a median error of 47% (0.09 eV; always guessing the measured median gives 34%), too strong in 6 of 14, with the right sign in 10 of 11 changes over 0.1 eV. Lone atoms' binding, nearly all on metals, had a median error of 26% (0.53 eV; always guessing the measured median gives 15%), too strong in 21 of 26, with the right sign in 48 of 62 changes over 0.1 eV. Whether the flat cluster of six is the lower gave the observed wetting in 50 of 59 pairs, and wrongly said 'wets' in 9 and 'does not wet' in 0, while guessing that metals alone are wetted gets 50. No nitride, silica or passivated face was among these. A search of twice the effort from another seed, on 25 random pairs of this sort, ended over 0.1 eV lower for 8 of 129 structures and as much higher for 1 (by at most 1.2 eV, or 11% of that one's binding against free atoms). It found 6 forms that the first hadn't, and missed 3. With a denser mesh (and a metal one layer thicker) or a wider sheet, the binding per atom of 12 clusters of four against free atoms moved by at most 0.09 eV (2%). Heaped less flat moved by at most 0.11 eV (10% of its mean size), but for one case whose new search missed the lowest heap, by 2.0 eV.", "doubts": ["Some of these results are doubtful; see the notes after them."], "energies_eV": {"heaped less flat, for the whole cluster (positive if flat is lower)": {"PBEsol": 0.3, "r²SCAN+rVV10": -0.06, "RPBE": -0.55}, "binding per atom, against lone adatoms": {"PBEsol": 0.23, "r²SCAN+rVV10": 0.09, "RPBE": 0.51}, "binding of the last atom, against a lone adatom": {"PBEsol": 0.47, "r²SCAN+rVV10": 0.18, "RPBE": 1.02}, "energy per atom over the bulk metal": {"PBEsol": 3.19, "r²SCAN+rVV10": 3.13, "RPBE": 3.01}, "binding per atom, against free atoms": {"PBEsol": 3.93, "r²SCAN+rVV10": 2.85, "RPBE": 2.64}}, "agreement_on_the_sign": {"heaped less flat, for the whole cluster (positive if flat is lower)": "the methods disagree", "binding per atom, against lone adatoms": "all 3 methods agree"}, "reacted_over_the_lowest_intact_in_PBEsol_eV": -2.88, "structures_in_PBEsol": {"surface_cell_ang": [[10.15, 0.0], [-5.07, 8.79]], "flat": {"shape": "a line", "raised_atoms": 0, "distances_between_neighbours_ang": [2.36], "each_atom's_nearest_in_the_slab_ang": ["N 1.97, N 2.03, N 2.22", "N 1.97, N 2.03, N 2.22"], "heights_over_the_clean_slab's_highest_atom_but_H_ang": [1.1, 1.1], "largest_move_of_a_slab_atom_but_H_ang": 0.75, "bader_charge_e": 1.44, "atoms'_Hirshfeld_moments_muB": [0.5, 0.5], "moment_of_the_cell_muB": 1.4, "work_function_eV": 3.08, "binding_within_the_cluster_lifted_off_and_frozen_eV": 3.18, "binding_of_that_frozen_cluster_to_the_slab_eV": 4.69, "distance_to_its_periodic_image_ang": 8.2, "atoms_from_its_middle_ang": ["Mo 0.00 1.18 0.00", "Mo 0.00 -1.18 0.00"], "nearest_slab_atoms_ang": ["N 1.69 -1.49 -0.97", "N 1.69 1.49 -0.97", "N -1.52 0.00 -0.64", "N -0.95 2.94 -0.97", "N -0.95 -2.94 -0.97", "H 2.39 -1.46 -0.20", "H 2.39 1.46 -0.20", "H -1.14 -3.43 -0.08", "H -1.14 3.43 -0.08", "H -2.34 0.00 -0.01", "Ta 0.86 0.00 -2.34", "Ta -1.82 -1.47 -2.27", "Ta -1.81 1.47 -2.27", "Ta 0.77 -2.94 -2.29", "Ta 0.77 2.94 -2.29"]}, "heaped": {"shape": "a line", "raised_atoms": 1, "distances_between_neighbours_ang": [2.15], "each_atom's_nearest_in_the_slab_ang": ["H 3.57", "N 2.02, N 2.02, N 2.02"], "heights_over_the_clean_slab's_highest_atom_but_H_ang": [3.32, 1.17], "largest_move_of_a_slab_atom_but_H_ang": 0.13, "bader_charge_e": 0.84, "atoms'_Hirshfeld_moments_muB": [2.7, -0.1], "moment_of_the_cell_muB": 2.8, "work_function_eV": 3.26, "binding_within_the_cluster_lifted_off_and_frozen_eV": 4.04, "binding_of_that_frozen_cluster_to_the_slab_eV": 3.53, "distance_to_its_periodic_image_ang": 10.1, "atoms_from_its_middle_ang": ["Mo 0.00 0.00 1.07", "Mo 0.00 0.00 -1.07"], "nearest_slab_atoms_ang": ["N -0.86 1.49 -2.12", "N 1.72 0.00 -2.12", "N -0.86 -1.49 -2.12", "H -1.26 -2.18 -1.45", "H -1.26 2.18 -1.45", "H 2.52 0.00 -1.45", "Ta -1.71 0.00 -3.46", "Ta 0.86 -1.48 -3.46", "Ta 0.86 1.48 -3.46", "H 1.69 2.93 -1.21", "H -3.38 0.00 -1.21", "H 1.69 -2.93 -1.21"]}, "reacted": {"shape": "a line", "distances_between_neighbours_ang": [2.5], "each_atom's_nearest_in_the_slab_ang": ["H 1.76, H 1.87, N 1.98, N 1.99, N 2.20", "H 1.86, N 1.89, N 1.96, N 2.15"], "heights_over_the_clean_slab's_highest_atom_but_H_ang": [1.24, 1.07], "slab_bonds_parted": {"H–N": 2}, "largest_move_of_a_slab_atom_but_H_ang": 0.15, "bader_charge_e": 2.59, "atoms'_Hirshfeld_moments_muB": [0.0, 0.0], "moment_of_the_cell_muB": 0.0, "work_function_eV": 3.56, "distance_to_its_periodic_image_ang": 8.0, "atoms_from_its_middle_ang": ["Mo -0.07 -1.25 0.08", "Mo 0.07 1.25 -0.08"], "nearest_slab_atoms_ang": ["H -0.50 -2.15 1.54", "H 0.70 0.04 1.19", "N 1.65 1.45 -1.10", "N -1.02 0.00 -1.13", "N 1.58 -1.46 -1.01", "N -0.94 2.90 -1.01", "N -0.96 -2.92 -1.03", "H -1.22 -3.43 -0.18", "H 2.43 -1.24 -0.44", "H -1.25 3.48 -0.20", "Ta 0.72 0.01 -2.43", "Ta 0.73 2.93 -2.37", "Ta -1.85 1.48 -2.38", "Ta -1.85 -1.49 -2.38", "Ta 0.74 -2.94 -2.35"]}}, "lone_adatom": {"binding_against_the_free_atom_eV": {"PBEsol": 3.7, "r²SCAN+rVV10": 2.76, "RPBE": 2.13}, "in_PBEsol": {"each_atom's_nearest_in_the_slab_ang": ["N 1.95, N 1.95, N 1.95"], "heights_over_the_clean_slab's_highest_atom_but_H_ang": [1.0], "largest_move_of_a_slab_atom_but_H_ang": 0.17, "atoms'_Hirshfeld_moments_muB": [1.6], "moment_of_the_cell_muB": 2.1, "work_function_eV": 2.87}}, "free_atom's_unpaired_electrons": {"PBEsol": 6.0, "r²SCAN+rVV10": 6.0, "RPBE": 6.0}, "bulk_metal_cohesive_energy_eV": {"PBEsol": 7.12, "r²SCAN+rVV10": 5.99, "RPBE": 5.65}, "clean_slab_in_PBEsol": {"work_function_eV": 2.85}, "notes_on_the_results": {"doubts": ["With 1 and 2 Mo a reacted structure lies lower in PBEsol, so the intact ones that the energies use are only metastable.", "The program questioned the state or energy of the clean slab in r²SCAN+rVV10 (lower_energy_magnetic_state).", "The clean slab is magnetic in r²SCAN+rVV10, which may be an artefact, and the energies there include whatever of that magnetism the metal quenches."]}, "run_times": ["relaxations with a learned potential, and not DFT, 6 runs (109 to 110 atoms): 1 to 16 s each on one shared H100.", "search for a cluster's structures on the learned potential PET-MAD-S v1.6.0, 2 runs (109 to 110 atoms): 463 to 835 s each on 8 vCPUs (AMD EPYC, Intel Xeon).", "search for a cluster's structures on the learned potential PET-OMat-S v1.0.0, 2 runs (109 to 110 atoms): 112 to 469 s each on 8 vCPUs (AMD EPYC, Intel Xeon).", "PBEsol points of a first look at a cluster, in the DFT code, 6 runs (109 to 110 atoms): 176 to 424 s each on 16 vCPUs (AMD EPYC, Intel Xeon).", "PBEsol points of a first look at a cluster (first steps chosen on PET-MAD-S v1.6.0, corrected to them), in the DFT code, 8 runs (109 to 110 atoms): 163 to 365 s each on 16 vCPUs (AMD EPYC, Intel Xeon).", "PBEsol points of a first look at a cluster (first steps chosen on PET-OMat-S v1.0.0, corrected to them), in the DFT code, 11 runs (109 to 110 atoms): 106 to 1,029 s each on 16 vCPUs (AMD EPYC, Intel Xeon).", "PBEsol points that relax a cluster (first steps chosen on PET-OMat-S v1.0.0, corrected to them), in the DFT code, 2 runs (110 atoms): 713 to 907 s each on 16 vCPUs (AMD EPYC).", "PBEsol points that relax a cluster (first steps chosen on PET-MAD-S v1.6.0, corrected to them), in the DFT code, 2 runs (110 atoms): 228 to 237 s each on 16 vCPUs (AMD EPYC).", "PBEsol points that relax a cluster, with the search for lower states (first steps chosen on PET-MAD-S v1.6.0, corrected to them), in the DFT code, 3 runs (109 to 110 atoms): 505 to 971 s each on 32 vCPUs (AMD EPYC, Intel Xeon).", "PBEsol points that relax a cluster, with the search for lower states (first steps chosen on PET-OMat-S v1.0.0, corrected to them), in the DFT code, 3 runs (109 to 110 atoms): 550 to 1,314 s each on 32 vCPUs (AMD EPYC, Intel Xeon).", "PBEsol points that relax a cluster, with the search for lower states, in the DFT code, 2 runs (109 to 110 atoms): 675 to 888 s each on 32 vCPUs (AMD EPYC).", "search for a cluster's structures at the lone adatom's depth, on the learned potential PET-MAD-S v1.6.0, 3 runs (110 atoms): 97 to 132 s each on 16 vCPUs (AMD EPYC, Intel Xeon).", "search for a cluster's structures at the lone adatom's depth, on the learned potential PET-OMat-S v1.0.0, 3 runs (110 atoms): 68 to 96 s each on 16 vCPUs (AMD EPYC, Intel Xeon).", "PBEsol points that relax a cluster (first steps chosen on PET-OMat-S v1.0.0, corrected to them), in the DFT code (110 atoms): 123 s on 8 vCPUs (AMD EPYC).", "PBEsol points of a first look at a cluster (first steps chosen on PET-MAD-S v1.6.0, corrected to them), in the DFT code, 5 runs (110 atoms): 24 to 39 s each on one H100.", "PBEsol points of a first look at a cluster (first steps chosen on PET-OMat-S v1.0.0, corrected to them), in the DFT code, 3 runs (110 atoms): 22 to 24 s each on one H100.", "PBEsol points that relax a cluster (first steps chosen on PET-OMat-S v1.0.0, corrected to them), in the DFT code (110 atoms): 25 s on one H100.", "PBEsol points that relax a cluster, with the search for lower states (first steps chosen on PET-MAD-S v1.6.0, corrected to them), in the DFT code (110 atoms): 78 s on one H100.", "PBEsol points that relax a cluster (first steps chosen on PET-MAD-S v1.6.0, corrected to them), in the DFT code (110 atoms): 70 s on one H100.", "r²SCAN+rVV10 points that relax a cluster, with the search for lower states (first steps chosen on PET-MAD-S v1.6.0, corrected to them), in the DFT code (110 atoms): 1,503 s on 32 vCPUs (AMD EPYC).", "RPBE points that relax a cluster, with the search for lower states (first steps chosen on PET-MAD-S v1.6.0, corrected to them), in the DFT code (110 atoms): 834 s on 32 vCPUs (AMD EPYC).", "PBEsol single points of a cluster lifted off its slab, with the search for lower states, in the DFT code, 2 runs (2 atoms): 26 to 31 s each on 8 vCPUs (AMD EPYC).", "r²SCAN+rVV10 points that relax a cluster, with the search for lower states, in the DFT code (110 atoms): 2,245 s on 32 vCPUs (AMD EPYC).", "RPBE points that relax a cluster, with the search for lower states, in the DFT code (110 atoms): 748 s on 32 vCPUs (Intel Xeon).", "r²SCAN+rVV10 relaxation of a clean slab (108 atoms): 5,467 s on 16 vCPUs (AMD EPYC).", "PBEsol relaxation of a clean slab, 2 runs (108 atoms): 94 to 536 s each on 16 vCPUs (AMD EPYC).", "test of whether clusters break a slab's bonds, on the learned potential PET-MAD-S v1.6.0 (112 atoms): 460 s on 4 vCPUs (AMD EPYC).", "test of whether clusters break a slab's bonds, on the learned potential PET-OMat-S v1.0.0 (112 atoms): 300 s on 4 vCPUs (AMD EPYC).", "drawing of a cluster's random starts, 14 runs (109 to 114 atoms): 2 s each on 4 vCPUs (AMD EPYC).", "r²SCAN+rVV10 points that relax a cluster, with the search for lower states (first steps chosen on PET-OMat-S v1.0.0, corrected to them), in the DFT code (109 atoms): 4,268 s on 32 vCPUs (Intel Xeon).", "RPBE relaxation of a clean slab, 2 runs (108 atoms): 120 to 1,288 s each on 16 vCPUs (AMD EPYC).", "RPBE points that relax a cluster, with the search for lower states (first steps chosen on PET-OMat-S v1.0.0, corrected to them), in the DFT code (109 atoms): 647 s on 32 vCPUs (AMD EPYC).", "PBEsol single point of a clean slab, with the search for lower states, in the DFT code (108 atoms): 505 s on 16 vCPUs (AMD EPYC).", "PBEsol states of a free atom in the DFT code (1 atoms): 13 s on 8 vCPUs (AMD EPYC).", "PBEsol relaxation of a bulk metal in the DFT code (1 atoms): 8 s on 8 vCPUs (AMD EPYC).", "r²SCAN+rVV10 single point of a clean slab, with the search for lower states, in the DFT code (108 atoms): 3,111 s on 16 vCPUs (AMD EPYC).", "r²SCAN+rVV10 states of a free atom in the DFT code (1 atoms): 32 s on 8 vCPUs (AMD EPYC).", "r²SCAN+rVV10 relaxation of a bulk metal in the DFT code (1 atoms): 11 s on 8 vCPUs (AMD EPYC).", "RPBE single point of a clean slab, with the search for lower states, in the DFT code (108 atoms): 939 s on 16 vCPUs (AMD EPYC).", "RPBE states of a free atom in the DFT code (1 atoms): 12 s on 8 vCPUs (AMD EPYC).", "RPBE relaxation of a bulk metal in the DFT code (1 atoms): 7 s on 8 vCPUs (AMD EPYC)."]}